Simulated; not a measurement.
{"formula": "LaAg(SO4)2", "space_group": "P-1", "property": "effective masses", "method": {"name": "r²SCAN without spin–orbit coupling or phonons, as the bare bands' conductivity masses, averaged over each edge's carriers at 300 K", "program": "The DFT code and BoltzTraP2 26.3.1"}, "notes": ["A carrier's mass is the harmonic mean over directions.", "The distance to the next band is the least at one k-point, among the states within 0.1 eV of the edge.", "A density-of-states mass gives the effective density of states at 300 K, and can lie under the conductivity mass where a band isn't parabolic.", "Values are capped at 50 mₑ. A heavier mass is only rough, and the interpolation's noise can make it far too light.", "Coordinates of k are in the reciprocal axes of the conventional cell.", "The remaining notes are on the crystal's structure and ground state.", "r²SCAN puts Cu's and Ag's filled d levels too high, so such a compound's gap is typically 0.8 to 1.5 eV too narrow, and can close."], "caution": "Some of these results are doubtful; see the notes after them.", "values": {"electron_mass_mₑ": "over 50", "electron_masses_by_direction_mₑ": {"at 5° from the normal to the ac plane": "over 50", "at 13° from a": "over 50", "at 12° from the normal to the ab plane": "over 50"}, "electron_density_of_states_mass_mₑ": 48, "effective_density_of_conduction_states_at_300_K_per_cm3": 8.4e+21, "conduction_bottom_at": "near k = (0.27, −0.24, 0.01)", "distance_to_the_next_conduction_band_eV": 0.0, "hole_mass_mₑ": 19, "hole_masses_by_direction_mₑ": {"at 5° from a": 9.8, "at 2° from the normal to the ac plane": 33, "at 6° from the normal to the ab plane": 46}, "hole_density_of_states_mass_mₑ": 16, "effective_density_of_valence_states_at_300_K_per_cm3": 1.6e+21, "valence_top_at": "zone-boundary point k = (0.5, 0, 0.5)", "distance_to_the_next_valence_band_eV": 0.0}, "structure": {"cell": {"a": 6.503, "b": 6.774, "c": 7.147, "alpha": 87.03, "beta": 88.68, "gamma": 78.06}, "sites": [["Ag", "2i", 0.0825, 0.2183, 0.1524], ["La", "2i", 0.3773, 0.2709, 0.6773], ["S", "2i", 0.1229, 0.7016, 0.3374], ["S", "2i", 0.4011, 0.798, 0.8208], ["O", "2i", 0.013, 0.6207, 0.1882], ["O", "2i", 0.0375, 0.2319, 0.5164], ["O", "2i", 0.226, 0.866, 0.2658], ["O", "2i", 0.2378, 0.9771, 0.8641], ["O", "2i", 0.3002, 0.5427, 0.4126], ["O", "2i", 0.3032, 0.6243, 0.7946], ["O", "2i", 0.4395, 0.253, 0.0311], ["O", "2i", 0.4953, 0.1404, 0.3561]], "relaxed_in": "r²SCAN", "starting_structure": "a guess, made by putting other elements into another crystal's structure, and relaxing or resizing it with learned potentials"}, "ground_state": {"method": "r²SCAN", "program": "dft", "energy_above_hull_meV_per_atom": 0, "magnetic_order": "none"}, "notes_on_the_results": {"notes": ["The conduction band comes within 0.02 eV of its bottom at the zone-boundary point k = (0.5, 0, 0.5) too.", "Electrons, whose edge lies at a point near k = (0.27, −0.24, 0.01): 110 mₑ at 5° from the normal to the ac plane, 300 at 13° from a and 490 at 12° from the normal to the ab plane, with a harmonic mean of 210. Their band comes within 0.02 eV of that edge at the zone-boundary point k = (0.5, 0, 0.5), where the gap counts as direct. Their density-of-states mass, with all bands and valleys, is 48.1 mₑ. At the edge's own wavevector, the next band lies 0.04 eV higher. Among the states within 0.1 eV of the edge, that vertical distance falls to zero.", "HSE06 puts the conduction bottom at Γ, so the electrons' masses may differ from these."], "on_the_method": {"known_error": "We have no test on bands as narrow as its electrons' and holes', whose masses depend strongly on the functional, and whose real carriers often hop as small polarons."}}, "run_times": {"this_property": ["r²SCAN single point with band energies, 4 runs (24 atoms, 36 k-points): from 14 s (bands at 91 k-points) to 32 s (bands at 320 k-points) on 16 vCPUs (AMD EPYC), summing to 91 s.", "r²SCAN single point with band energies (24 atoms, 36 k-points, bands at 1 k-point): 13 s on 4 vCPUs (AMD EPYC).", "BoltzTraP2, band interpolation and Boltzmann transport (24 atoms, 23 bands, 242 irreducible k-points): 10 s on 4 vCPUs (AMD EPYC).", "Together these used 26 vCPU-minutes."]}}